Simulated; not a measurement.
{"formula": "Sc4Ag3Al", "space_group": "R-3m", "property": "Bader charges", "method": {"name": "r²SCAN, with Bader's analysis of the density", "program": "our DFT code", "known_error": "In our tests on over 100 crystals, our DFT code's and VASP's mean charges of an element differed by 0.01 e in the median, and by about 0.3 e at most, in perchlorates, where our DFT code's match a calculation with all the electrons."}, "notes": ["A Bader charge is not an oxidation state: in a salt it's usually smaller, and in an alloy it also counts how the atoms share the space.", "Our own script averages the atoms' charges, and gives any maximum of the density on a bond between two like atoms of a non-metal or metalloid to those atoms.", "Electrons between the atoms, as in an electride, count as an atom's unless the density has a maximum there."], "structure": {"cell": {"a": 4.824, "c": 23.666}, "sites": [["Sc", "6c", 0, 0, 0.1238], ["Sc", "6c", 0, 0, 0.3743], ["Ag", "3a", 0, 0, 0], ["Ag", "6c", 0, 0, 0.2461], ["Al", "3b", 0, 0, 0.5]], "relaxed_in": "r²SCAN", "starting_structure": "a guess, made by putting other elements into a known structure and scaling its cell"}, "values": {"mean_charges_e": {"Sc": 1.5, "Ag": -1.59, "Al": -1.25}, "mean_basin_volumes_Å3": {"Sc": 12.2, "Ag": 27.9, "Al": 26.4}}, "ground_state": {"method": "r²SCAN", "program": "our DFT code", "energy_above_hull_meV_per_atom": 3, "magnetic_order": "none"}, "run_times": {"this_property": ["Our DFT code, r²SCAN single point with Bader charges (8 atoms, 500 k-points): 21 s on 4 vCPUs (Intel Xeon)."]}}